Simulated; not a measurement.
{"material": "amorphous Si₈₂La₁₃Al₅ oxynitride with 19% N", "family": "silicate, aluminate and oxynitride glasses", "design": {"Al": 5, "Mg": 0, "Sr": 0, "La": 13, "Y": 0, "Sc": 0, "Ta": 0, "Ti": 0, "nitrogen": 19}, "nominal_atomic_percent": {"Si": 29.88, "La": 4.74, "Al": 1.82, "O": 51.48, "N": 12.08}, "method": "One small cell of this glass, which a learned potential quenched from the melt. r²SCAN in the DFT code relaxed the atoms without spin, in a cell whose volume the potential had set, and HSE06 was run on the result. A gap lies between a cell's highest filled and lowest empty levels at Γ, so tail and defect states count. The formation energy is from the elements' crystals and O₂ and N₂ molecules, with no correction. The quench is many orders of magnitude faster than any real melt's, and the glass has no hydrogen or pores, so a deposited film may be denser or lighter. This composition may crystallise, unmix or lose nitrogen when it is really melted.", "check_against_measurements": "None of these values has been checked against measurements.", "atoms_in_the_cell": {"Al": 1, "La": 4, "N": 9, "O": 40, "Si": 23}, "shows_crystalline_order": false, "formation_energy_ev_per_atom": -2.672, "r2scan_gap_ev": 3.634, "hse06_gap_ev": 4.994, "relaxation": {"converged": true, "steps": 9, "energy_change_ev": -0.146, "largest_force_left_ev_per_angstrom": 0.029}, "structure_from_the_learned_potential": {"cubic_cell_side_angstrom": 10.257, "positions_angstrom": {"Al": [[6.504, 5.278, 4.804]], "La": [[6.419, 9.123, 9.732], [0.336, 0.191, 1.651], [10.142, 8.221, 8.86], [2.374, 7.493, 4.134]], "N": [[4.101, 9.487, 0.18], [9.752, 9.406, 6.868], [8.526, 9.652, 2.766], [10.256, 4.292, 2.443], [5.662, 3.655, 4.451], [3.935, 1.39, 4.927], [5.262, 1.623, 9.813], [7.427, 8.27, 7.661], [2.664, 6.479, 6.399]], "O": [[1.055, 3.694, 9.688], [1.694, 0.49, 6.128], [9.749, 0.832, 4.681], [2.083, 0.344, 3.066], [9.228, 5.147, 8.808], [3.315, 2.994, 8.504], [8.657, 8.366, 0.449], [5.4, 2.606, 6.981], [5.034, 5.831, 1.792], [6.837, 6.296, 9.114], [6.748, 5.754, 6.459], [1.425, 4.991, 4.663], [3.22, 6.791, 0.193], [1.419, 8.7, 0.496], [6.441, 2.991, 1.722], [6.583, 7.973, 1.797], [2.401, 2.968, 3.18], [2.547, 8.261, 8.476], [3.365, 3.863, 5.951], [9.443, 2.608, 8.219], [4.302, 1.298, 2.168], [4.105, 8.069, 2.843], [3.436, 4.154, 0.524], [5.999, 6.735, 4.071], [7.557, 1.786, 3.712], [3.954, 0.611, 7.602], [0.691, 8.778, 4.531], [2.459, 5.534, 2.46], [6.923, 3.745, 9.447], [7.731, 4.564, 3.481], [2.551, 1.623, 0.304], [8.897, 6.843, 2.712], [10.006, 0.299, 9.516], [3.554, 8.925, 6.035], [7.47, 9.988, 5.387], [8.139, 5.209, 0.948], [7.944, 1.554, 0.059], [7.758, 0.547, 7.983], [4.943, 7.399, 7.783], [0.959, 4.395, 7.162]], "Si": [[6.607, 2.515, 0.196], [3.299, 0.313, 6.129], [2.55, 3.138, 9.904], [4.02, 0.849, 0.62], [6.511, 6.873, 7.575], [0.062, 3.959, 8.426], [8.91, 5.211, 2.391], [3.153, 1.498, 3.352], [4.567, 1.989, 8.23], [7.791, 5.101, 9.654], [3.541, 5.592, 1.219], [2.152, 4.912, 6.146], [2.889, 8.371, 10.138], [4.614, 2.899, 5.541], [8.085, 9.573, 6.845], [8.229, 8.184, 2.032], [8.271, 0.374, 4.095], [5.416, 7.19, 2.662], [0.361, 9.98, 5.555], [6.789, 3.125, 3.302], [1.468, 4.322, 3.147], [8.873, 1.277, 8.955], [3.441, 7.695, 7.194]]}}, "structure_relaxed_by_dft": {"cubic_cell_side_angstrom": 10.257, "positions_angstrom": {"Al": [[6.501, 5.283, 4.791]], "La": [[6.464, 9.151, 9.736], [0.327, 0.214, 1.755], [10.211, 8.306, 8.839], [2.37, 7.467, 4.15]], "N": [[4.124, 9.517, 0.216], [9.728, 9.426, 6.822], [8.488, 9.623, 2.777], [0.006, 4.278, 2.474], [5.672, 3.644, 4.457], [3.929, 1.403, 4.957], [5.248, 1.648, 9.821], [7.376, 8.289, 7.628], [2.608, 6.48, 6.477]], "O": [[1.021, 3.632, 9.679], [1.697, 0.463, 6.112], [9.751, 0.822, 4.612], [2.124, 0.358, 3.09], [9.236, 5.1, 8.776], [3.288, 2.966, 8.491], [8.665, 8.358, 0.447], [5.402, 2.608, 7.002], [5.028, 5.799, 1.781], [6.88, 6.298, 9.09], [6.745, 5.734, 6.452], [1.46, 5.007, 4.674], [3.207, 6.82, 0.215], [1.428, 8.737, 0.526], [6.435, 3.026, 1.704], [6.575, 7.922, 1.765], [2.422, 2.98, 3.19], [2.579, 8.31, 8.517], [3.407, 3.901, 5.96], [9.417, 2.573, 8.18], [4.339, 1.34, 2.192], [4.076, 8.032, 2.791], [3.403, 4.178, 0.487], [5.983, 6.731, 4.059], [7.569, 1.785, 3.651], [3.953, 0.598, 7.607], [0.686, 8.789, 4.482], [2.448, 5.537, 2.45], [6.92, 3.754, 9.423], [7.721, 4.565, 3.457], [2.562, 1.637, 0.342], [8.9, 6.83, 2.71], [10.027, 0.338, 9.547], [3.557, 8.898, 6.054], [7.435, 10.059, 5.399], [8.181, 5.192, 0.917], [7.938, 1.574, 0.062], [7.746, 0.505, 8.033], [4.933, 7.351, 7.795], [0.969, 4.333, 7.153]], "Si": [[6.605, 2.539, 0.184], [3.298, 0.286, 6.137], [2.532, 3.125, 9.901], [4.028, 0.871, 0.656], [6.507, 6.864, 7.558], [0.053, 3.907, 8.398], [8.924, 5.205, 2.38], [3.179, 1.518, 3.369], [4.553, 1.981, 8.228], [7.812, 5.093, 9.63], [3.528, 5.604, 1.223], [2.159, 4.91, 6.165], [2.903, 8.408, 10.187], [4.628, 2.897, 5.559], [8.062, 9.584, 6.829], [8.211, 8.164, 2.024], [8.246, 0.373, 4.09], [5.395, 7.168, 2.64], [0.363, 9.982, 5.508], [6.79, 3.129, 3.29], [1.487, 4.329, 3.163], [8.867, 1.268, 8.965], [3.432, 7.685, 7.232]]}}, "run_times": ["a learned potential's quench at 7 K/ps in LAMMPS, 4 melts to a run, 4 runs (398 to 403 atoms): 3,097 to 4,918 s each on 4 vCPUs (AMD EPYC, Intel Xeon).", "a learned potential's quench of 6 small cells in LAMMPS (82 atoms): 295 s on 4 vCPUs (AMD EPYC).", "r²SCAN relaxation, 6 runs (77 to 82 atoms): 29 to 69 s each on 16 vCPUs (AMD EPYC, Intel Xeon).", "r²SCAN single point, 6 runs (77 to 82 atoms): 5 to 18 s each on 16 vCPUs (AMD EPYC, Intel Xeon).", "HSE06 single point, 6 runs (77 to 82 atoms): 13 to 22 s each on 16 vCPUs (AMD EPYC, Intel Xeon)."]}